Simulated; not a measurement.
{"formula": "Sr3WN4", "space_group": "C2/c", "property": "orbital make-up of the electronic states", "method": {"name": "r²SCAN, with Löwdin's projections of the states", "program": "our DFT code", "known_error": "In our tests on 61 crystals, our DFT code and VASP agreed within 0.05 eV on a centre and 1 point on a share nine times in ten, but another choice of orbitals often changes a share by 10 to 60% of itself, and typically moves a centre by 0.1 eV, or by 0.3 for an early metal's d and 0.7 for a metal's p."}, "notes": ["Our DFT code projects the states on free atoms' orbitals, made orthogonal by Löwdin's method, and our own script averages over energy, so counts and shares are approximate.", "A shell's centre is the mean energy of the middle 80% of its filled states, over all its element's atoms, and its marks are the means around their 10% and 90% points. Its count includes its share of the bonds, so a formally empty shell has one too.", "What a shell has below the lowest energy that is counted, as in the 2s bands of N, O and F, is left out, so its count can be short.", "Energies are from the valence-band top, and states are counted down to −12 eV. A shell may have gaps between its marks, so its centre is a mean and needn't be a level. Weight in a distant band can pull a mark far out, and the centre too.", "The shares of the highest filled and the lowest empty state are means over any states that are degenerate with them. Those within 0.3 eV can differ, since a flatter band nearby can outweigh that state.", "The rest of the states lies in shells that aren't named, such as most elements' outer s, or in no orbital, as between the atoms. At the lowest empty state it is so large that the named shells are a poor description. Most metals' empty p shells aren't projected on, so their neighbours' counts and shares take in part of that weight.", "The empty d shell of Sr is projected on for the shares, and not for the counts.", "The d shell of Sr is wide enough to take in part of the neighbours' states, so its weight in the filled states can be too high.", "These states are calculated without spin–orbit coupling, which would split W 5d.", "The remaining notes are on the crystal's structure and ground state.", "The gap in r²SCAN is typically 20 to 30% too narrow, by our tests."], "values": {"filled_shells": {"W 5d": {"electrons_per_atom": 3.6, "centre_eV": -2.97, "lower_mark_eV": -3.4, "upper_mark_eV": -2.6}, "N 2p": {"electrons_per_atom": 4.4, "centre_eV": -1.57, "lower_mark_eV": -3.1, "upper_mark_eV": -0.2}}, "shares_within_0.3_eV_of_the_valence_band_top_percent": {"N 2p": 88, "Sr 4d": 9, "the rest": 3}, "shares_within_0.3_eV_of_the_conduction_band_bottom_percent": {"Sr 4d": 42, "W 5d": 12, "N 2p": 6, "the rest": 39}, "shares_of_the_highest_filled_state_percent": {"N 2p": 89, "Sr 4d": 7, "the rest": 4}, "shares_of_the_lowest_empty_state_percent": {"Sr 4d": 36, "W 5d": 10, "N 2p": 4, "the rest": 51}}, "structure": {"cell": {"a": 17.885, "b": 10.337, "c": 9.929, "beta": 98.07}, "sites": [["Sr", "4e", 0, 0.0151, 0.25], ["Sr", "8f", 0.0222, 0.3388, 0.5887], ["Sr", "8f", 0.1534, 0.2342, 0.0999], ["Sr", "8f", 0.1774, 0.1287, 0.4536], ["Sr", "8f", 0.1858, 0.4653, 0.7996], ["W", "4e", 0, 0.3359, 0.25], ["W", "8f", 0.1756, 0.1478, 0.7883], ["N", "8f", 0.0508, 0.2237, 0.378], ["N", "8f", 0.0655, 0.4346, 0.1576], ["N", "8f", 0.0977, 0.2538, 0.836], ["N", "8f", 0.139, 0.0017, 0.692], ["N", "8f", 0.2348, 0.2464, 0.6842], ["N", "8f", 0.2394, 0.0943, 0.9436]], "relaxed_in": "r²SCAN", "starting_structure": "a guess, made by putting other elements into another crystal's structure, and relaxing or resizing it with learned potentials"}, "ground_state": {"method": "r²SCAN", "program": "our DFT code", "energy_above_hull_meV_per_atom": 0, "magnetic_order": "none"}, "run_times": {"this_property": ["Our DFT code, r²SCAN single point with density of states, 2 runs (48 atoms, 3×3×3 k-mesh, 294-point k-mesh for the density of states): 6.6 to 7.0 min each on 16 vCPUs (Intel Xeon).", "Of these, the runs added for the analysis of the shells (methods run: r²SCAN) used 1.8 vCPU-hours.", "Of these, the runs added for the analysis of the band edges (methods run: r²SCAN) used 1.9 vCPU-hours.", "A calculation may also rest on runs that weren't added for it."]}}